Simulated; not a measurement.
{"film": "amorphous Ga–Zn oxide (Ga:Zn = 5:1)", "defect": "an added H₂ molecule", "series": "H₂ molecules in amorphous Ga–Zn oxide (Ga:Zn = 5:1), from site to site", "method": "Plane-wave PAW DFT in our DFT code, at the one k-point (¼, ¼, ¼) and at the film's own fixed lattice. r²SCAN found the structures, with the middle of a smooth cutoff at 330 eV in the searches and then at 540 eV. HSE06, DD-PBE0 and HISS are single points at those structures, at 510 eV. DD-PBE0 has 1/ε∞ = 0.309 of exact exchange, by the film's calculated ε∞, and HISS is a double range-separated hybrid. An even number of electrons was relaxed without spin, and then tested for a lower magnetic state in r²SCAN, but in the hybrids only at saddles with a narrow gap. \"HSE06, relaxed\" is no single point, but has each structure converged again in HSE06. At each charge DFT relaxed starting structures about the site, and for a full shell that stayed there a learned potential proposed more. The lowest form at the site was taken, which needn't be the lowest in the cell. Where hops were searched, it then settled, step by step, into any lower minimum that it reaches with its electrons kept, either over less than 0.2 eV or, if that minimum is no hop away, by a way no higher than its lowest hop. Values are for the settled form unless they say otherwise. Only intact H₂ was searched, and a split pair may lie lower. Its turning is treated as a harmonic vibration, which is crude in a wide void. A hop moves an O or H by over 1.5 Å to another site, or changes what an H is bonded to. It keeps any trapped electrons at every minimum and saddle on its way, and in r²SCAN has a barrier back of at least 0.15 eV. Its barrier is r²SCAN's highest saddle over the start, with no zero-point energy or correction for images. Where it has several, those within 0.1 eV of that one were tested too, and some lower ones, as where its prefactor is large. Its rate adds the waiting time over any of them that lengthens the wait by a quarter or more in some method. An untested one may still be the slowest. A rate is along that one way, and counts no time in any minimum but the start. A hop's end may fall further. A single hop may be undone, so these aren't the activation energies of diffusion. Climbing-image nudged elastic bands (NEBs) ran towards the likeliest neighbouring minima. A saddle was sought at each hump, and any that converged was relaxed down both sides, until saddles, or NEBs with no hump, joined the two ends, or a few rounds had run. The lowest hops found are given, with each sort of end in turn. Rates are from harmonic transition-state theory with quantum modes and no thermal expansion, times Skodje and Truhlar's tunnelling factor for a parabolic barrier. A prefactor is one saddle's rate divided by exp(−barrier/kT), so it includes the zero-point energy, which the barrier leaves out. Every method's rate has r²SCAN's prefactor, in which any other mode within 15 cm⁻¹ of zero counts as 15. The modes are the whole cell's, at the lower cutoff. Structures and charges are r²SCAN's. In, Ga and Zn count as bonded to O within 2.65, 2.35 and 2.5 Å, and to H within 2.45, 2.2 and 2.25. A bond to O is broken or made if it passes that by 0.15 Å on both sides. Coordinates are in Å from the O, the vacant site, the H or the middle of two H.", "film's_making": "The film is modelled by 8 cubic, periodic and stoichiometric cells of 174 atoms, with no surface and no hydrogen of their own. A learned potential cooled each from a melt, at 10 K/ps from 1,900 to 700 K, at no pressure. r²SCAN relaxed the cells to zero pressure, though a cube keeps a shear stress of about 1 GPa, and aged them: it put a vacancy (neutral, and +2) or a proton at each O, or a hydride beside each metal atom, relaxed, undid that and relaxed again, and kept any form that was over 0.04 eV lower with no O–O or metal–metal bond. A wider search can still find lower ones. A sputtered or ALD film isn't made so, and its structure may differ.", "known_errors": "At 34 sites r²SCAN's search was repeated with twice the effort and another seed. Of their 50 lowest barriers, 37 stayed within 0.05 eV. The rest moved by a median of 24%, and three several-fold, mostly as the defect began in another form. At the full cutoff and with opposite finite differences, 12 hops' r²SCAN prefactors moved by 0.08 of a decade (root mean square; 20%), but the harmonic approximation itself wasn't tested. Converged again in cells eight times as large, in r²SCAN at the lower cutoff, 61 barriers moved by 0.10 eV (root mean square; 12% of their mean), and most where the defect rearranges the film widely. Nine more had saddles whose filled level lay over r²SCAN's conduction edge or within 0.3 eV of it, and at least four of those ionised. Even with their electrons kept at the defect, the nine fell by 25% on average (17% in HSE06 at those structures), and two by over 75%. At the same structures, 31 r²SCAN barriers differed in VASP by 0.05 eV (root mean square; 6%). Against the RPA at the same structures, 36 barriers of defects with H were on average 12% lower in r²SCAN, and 7 to 8% in HSE06 and DD-PBE0, while HISS's scattered by 12%. For 24 of bare vacancies, the root mean square difference was 5% in HSE06 and DD-PBE0, 10% in r²SCAN and 14% in HISS.", "lab_check": "We found no measured barrier or rate that is known to be this defect's, so these values are unchecked. Models of films' anneals and transistors' drift that were built on like calculations have missed their tests against measurements.", "cell": {"atoms": "Ga60 Zn12 O102", "side_Å": 12.83, "film's_density_g/cm³": 5.2}, "site": "cell 5, site 137, an O that was chosen beside its cell's widest void", "charges": [{"charge": "0", "start": {"hydrogen_is": "H₂", "hydrogen": [{"nearest_O_Å": 2.251, "other_H_Å": 0.744, "Bader_charge_e": 0.01}, {"nearest_O_Å": 2.287, "other_H_Å": 0.744, "Bader_charge_e": -0.02}]}, "search": "33 relaxations at neighbouring places, 27 NEBs and 24 saddles", "hops": [{"hop": "H₂ moves to another place", "saddles_on_the_way": 1, "H_moves_Å": [3.41, 3.52], "film's_change": {"furthest_move": "Zn by 0.50 Å", "bonds_broken": "1 Ga–O and 1 Zn–O", "bonds_made": "2 Ga–O and 1 Zn–O"}, "saddle": {"its_unstable_mode_moves_most": "H", "hydrogen": [{"nearest_O_Å": 2.216, "other_H_Å": 0.742, "Bader_charge_e": 0.02}, {"nearest_O_Å": 2.278, "other_H_Å": 0.742, "Bader_charge_e": -0.04}], "atoms_within_3.5_Å_of_the_moving_H_xyz": "H 0.00 0.00 0.00; H -0.31 0.53 0.41; O 1.12 0.02 -1.91; O -1.17 -1.85 0.77; O 0.81 2.35 -0.39; Ga -0.61 -0.96 2.27; Ga 0.67 1.72 -2.17; O -1.42 0.67 2.43; O 1.26 -0.98 2.42; Ga 0.21 -1.28 -2.67; Zn 0.14 -3.16 0.26; Ga 2.50 2.03 0.24; O -0.23 -2.81 -1.72", "imaginary_wavenumber_cm⁻¹": 209}, "end": {"hydrogen_is": "H₂", "hydrogen": [{"nearest_O_Å": 2.301, "other_H_Å": 0.749, "Bader_charge_e": -0.06}, {"nearest_O_Å": 1.927, "other_H_Å": 0.749, "Bader_charge_e": 0.05}]}, "end_over_the_start_eV": {"r²SCAN": 0.15, "HSE06": 0.12, "DD-PBE0": 0.11, "HISS": 0.14, "HSE06, relaxed": 0.11}, "barrier_eV": {"r²SCAN": 0.32, "HSE06": 0.28, "DD-PBE0": 0.26, "HISS": 0.27, "HSE06, relaxed": 0.27}, "barrier's_range_across_methods": {"eV": 0.06, "percent_of_their_mean": 23}, "zero-point_change_eV": 0.01, "rates": {"100 °C": {"prefactor_THz": 3.0, "log10_of_the_rate_per_second": {"r²SCAN": 8.1, "HSE06": 8.8, "DD-PBE0": 9.0, "HISS": 8.8, "HSE06, relaxed": 8.8}, "range_in_decades": 0.9, "H's_rate_over_D's": 1.3}, "250 °C": {"prefactor_THz": 3.3, "log10_of_the_rate_per_second": {"r²SCAN": 9.4, "HSE06": 9.9, "DD-PBE0": 10.0, "HISS": 9.9, "HSE06, relaxed": 9.9}, "range_in_decades": 0.6, "H's_rate_over_D's": 1.4}, "400 °C": {"prefactor_THz": 3.4, "log10_of_the_rate_per_second": {"r²SCAN": 10.1, "HSE06": 10.5, "DD-PBE0": 10.6, "HISS": 10.5, "HSE06, relaxed": 10.5}, "range_in_decades": 0.5, "H's_rate_over_D's": 1.4}}}, {"hop": "from H₂ to one H on metal and a hydroxyl", "saddles_on_the_way": 1, "H_moves_Å": [1.55, 1.36], "film's_change": {"furthest_move": "O by 0.63 Å", "move_over_0.5_Å": "1 O and 1 Zn", "bonds_broken": "1 Ga–O and 1 Zn–O", "bonds_made": "4 Ga–O and 1 Zn–O"}, "saddle": {"its_unstable_mode_moves_most": "H", "hydrogen": [{"nearest_O_Å": 1.229, "next_O_Å": 2.58, "between_those_O_Å": 2.8, "nearest_O's_metals": "Ga at 1.81 Å (4 O), Ga at 1.88 Å (5 O)", "other_H_Å": 1.014, "Bader_charge_e": 0.42}, {"nearest_O_Å": 2.226, "its_metals": "Ga at 1.84 Å (4 O)", "other_H_Å": 1.014, "Bader_charge_e": -0.42}], "atoms_within_3.5_Å_of_the_moving_H_xyz": "H 0.00 0.00 0.00; H -1.01 0.09 0.05; O 1.17 -0.09 -0.36; Ga 0.84 -1.53 -1.41; Ga 1.25 1.74 -0.81; Ga -1.61 0.47 -1.64; O -0.30 1.81 -1.81; O -0.94 -1.34 -1.99; O 1.40 2.10 1.07; O -0.43 -1.93 2.06; O 0.52 -3.03 -0.38; O -1.46 2.67 1.05; O -3.15 1.10 -0.71", "imaginary_wavenumber_cm⁻¹": 880}, "end": {"hydrogen_is": "one H on metal and a hydroxyl", "hydrogen": [{"nearest_O_Å": 0.969, "next_O_Å": 2.37, "between_those_O_Å": 2.63, "nearest_O's_metals": "Ga at 1.86 Å (4 O), Ga at 1.97 Å (5 O)", "other_H_Å": 2.475, "Bader_charge_e": 0.61}, {"nearest_O_Å": 2.447, "its_metals": "Ga at 1.58 Å (4 O)", "other_H_Å": 2.475, "Bader_charge_e": -0.42}]}, "end_over_the_start_eV": {"r²SCAN": 0.62, "HSE06": 0.6, "DD-PBE0": 0.63, "HISS": 0.82, "HSE06, relaxed": 0.59}, "barrier_eV": {"r²SCAN": 1.02, "HSE06": 1.03, "DD-PBE0": 1.08, "HISS": 1.28, "HSE06, relaxed": 1.03}, "barrier's_range_across_methods": {"eV": 0.26, "percent_of_their_mean": 24}, "zero-point_change_eV": -0.04, "rates": {"100 °C": {"prefactor_THz": 3.7, "log10_of_the_rate_per_second": {"r²SCAN": -1.2, "HSE06": -1.4, "DD-PBE0": -2.1, "HISS": -4.8, "HSE06, relaxed": -1.4}, "range_in_decades": 3.5, "H's_rate_over_D's": 2.7}, "250 °C": {"prefactor_THz": 1.5, "log10_of_the_rate_per_second": {"r²SCAN": 2.3, "HSE06": 2.2, "DD-PBE0": 1.7, "HISS": -0.2, "HSE06, relaxed": 2.3}, "range_in_decades": 2.5, "H's_rate_over_D's": 2.3}, "400 °C": {"prefactor_THz": 0.91, "log10_of_the_rate_per_second": {"r²SCAN": 4.3, "HSE06": 4.2, "DD-PBE0": 3.8, "HISS": 2.3, "HSE06, relaxed": 4.2}, "range_in_decades": 2.0, "H's_rate_over_D's": 2.1}}}, {"hop": "from H₂ to one H on metal and a hydroxyl", "saddles_on_the_way": 1, "H_moves_Å": [1.79, 0.55], "film's_change": {"furthest_move": "Ga by 1.31 Å", "move_over_0.5_Å": "3 Ga and 2 O", "bonds_broken": "3 Ga–O", "bonds_made": "3 Ga–O"}, "saddle": {"its_unstable_mode_moves_most": "H", "hydrogen": [{"nearest_O_Å": 1.176, "next_O_Å": 2.55, "between_those_O_Å": 2.84, "nearest_O's_metals": "Ga at 1.85 Å (4 O), Ga at 1.89 Å (4 O)", "other_H_Å": 1.044, "Bader_charge_e": 0.45}, {"nearest_O_Å": 2.189, "its_metals": "Ga at 1.82 Å (4 O)", "other_H_Å": 1.044, "Bader_charge_e": -0.44}], "atoms_within_3.5_Å_of_the_moving_H_xyz": "H 0.00 0.00 0.00; H 0.48 0.66 0.66; O -0.63 -0.39 -0.91; Ga -1.16 1.38 -1.29; Ga 1.69 1.81 -0.04; O 1.16 -2.26 0.26; Ga -1.35 -2.10 -0.99; Ga 2.43 -1.13 -0.44; O 0.29 2.52 -1.07; O 0.14 -1.35 2.61; O 2.92 0.49 0.04; O -2.47 1.81 -0.07; Ga -1.60 -1.75 2.30; O -2.09 -2.55 0.67", "imaginary_wavenumber_cm⁻¹": 734}, "end": {"hydrogen_is": "one H on metal and a hydroxyl", "hydrogen": [{"nearest_O_Å": 0.979, "next_O_Å": 2.4, "between_those_O_Å": 2.86, "nearest_O's_metals": "Ga at 1.89 Å (4 O), Ga at 1.97 Å (4 O)", "other_H_Å": 1.703, "Bader_charge_e": 0.59}, {"nearest_O_Å": 2.521, "its_metals": "Ga at 1.56 Å (3 O)", "other_H_Å": 1.703, "Bader_charge_e": -0.4}]}, "end_over_the_start_eV": {"r²SCAN": 0.74, "HSE06": 0.63, "DD-PBE0": 0.59, "HISS": 0.57, "HSE06, relaxed": 0.63}, "barrier_eV": {"r²SCAN": 1.37, "HSE06": 1.35, "DD-PBE0": 1.34, "HISS": 1.39, "HSE06, relaxed": 1.35}, "barrier's_range_across_methods": {"eV": 0.05, "percent_of_their_mean": 3}, "zero-point_change_eV": 0.0, "rates": {"100 °C": {"prefactor_THz": 35.0, "log10_of_the_rate_per_second": {"r²SCAN": -4.9, "HSE06": -4.6, "DD-PBE0": -4.6, "HISS": -5.2, "HSE06, relaxed": -4.6}, "range_in_decades": 0.6, "H's_rate_over_D's": 2.6}, "250 °C": {"prefactor_THz": 22.0, "log10_of_the_rate_per_second": {"r²SCAN": 0.2, "HSE06": 0.4, "DD-PBE0": 0.4, "HISS": 0.0, "HSE06, relaxed": 0.4}, "range_in_decades": 0.5, "H's_rate_over_D's": 2.3}, "400 °C": {"prefactor_THz": 16.0, "log10_of_the_rate_per_second": {"r²SCAN": 3.0, "HSE06": 3.1, "DD-PBE0": 3.2, "HISS": 2.8, "HSE06, relaxed": 3.1}, "range_in_decades": 0.4, "H's_rate_over_D's": 2.1}}}]}], "note_on_the_runs": "A run of rough relaxations has up to four, with the time of all and the steps of the longest.", "run_times": ["rough r²SCAN relaxations of a search, in our DFT code, 9 runs (176 atoms): 183 to 1,775 s each on 4 vCPUs (AMD EPYC, Intel Xeon).", "rough r²SCAN bands, with their saddles and descents, in our DFT code, 25 runs (176 atoms): 154 to 4,527 s each on 4 vCPUs (AMD EPYC, Intel Xeon).", "rough r²SCAN bands, with their saddles and descents, in our DFT code, 2 runs (176 atoms): 417 to 483 s each on 8 vCPUs (AMD EPYC).", "r²SCAN saddle search and single point, in our DFT code, 3 runs (176 atoms): 198 to 641 s each on 8 vCPUs (AMD EPYC, Intel Xeon).", "single points in HSE06, DD-PBE0, HISS, with the search for lower states, in our DFT code, 6 runs (176 atoms): 630 to 1,309 s each on 16 vCPUs (AMD EPYC 9R45, Intel Xeon 6975P-C).", "HSE06 saddle search and single point, in our DFT code, 3 runs (176 atoms): 776 to 2,049 s each on 16 vCPUs (AMD EPYC 9755, AMD EPYC 9R45, Intel Xeon 6975P-C).", "r²SCAN relaxation and single point, in our DFT code, 3 runs (176 atoms): 160 to 354 s each on 8 vCPUs (AMD EPYC, Intel Xeon).", "HSE06 relaxation and single point, in our DFT code, 3 runs (176 atoms): 680 to 1,100 s each on 16 vCPUs (AMD EPYC 9755, Intel Xeon 6975P-C).", "the whole cell's rough r²SCAN force constants, by finite differences, in our DFT code, 4 runs (176 atoms): 7,265 to 8,665 s each on 16 vCPUs (AMD EPYC 9755)."]}